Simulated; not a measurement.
{"series": "Wet etching by H₂O₂ with HF, as an oxidant, with 3 further water molecules: A bond on an edge of a ten-atom cage cut from silicon and capped with H, as on a (100) face", "what_changes": "the centre's groups", "about": "These values are gathered from the members' own records, and the series may have further members that aren't given here. A pair of members is compared in the methods that have both. The methods disagree on it if two put it in opposite orders, each by more than any stated margin, and it's otherwise too close to tell if one is within that margin. Signs are counted likewise. A percentage is null where the mean size is within the margin. Agreement between methods doesn't show that they're right.", "quantities": [{"quantity": "the free-energy barrier at 25 °C, in kJ/mol, as the largest rise from the separate reactants, their complex or an intermediate", "methods_and_checks": ["Each cluster is a free molecule, whose name gives the bond that breaks after a dash, or as atoms 1 and 2 of its SMILES, and one step's rate isn't a film's etch rate. The functionals' values are def2-TZVPD single points by PySCF 2.15.1, in SMD water unless another continuum is named, on B3LYP-D4's structures, which a learned potential proposed, and with B3LYP-D4's vibrations. Any CCSD(T) is Psi4 1.11's DLPNO, with MP2's correction to the basis limit and ωB97M-V's solvation. The separate reactants are the cluster alone, and the etchant with its waters, each at 1 mol/L but for water, which is pure. Every method's barrier is along the path whose top is the lowest found by ωB97M-V, though it may start from a minimum beside that path, and every method's highest free energy is on that same path, which needn't be the lowest by the other methods. These calculations missed their check against measurements. ωB97M-V's barriers are 13 kJ/mol (17%) off on average for molecules in water, and order 49 of 53 clearly different pairs rightly, but its differences are about as far off as the measured ones are large. Against films' etch rates it's 27 kJ/mol (30%) off for Si, Ge and their compounds, and 44 (54%) too low for metals' oxides. It orders only 24 of 35 clear pairs of films rightly, and wrongly makes nitride faster than silica in dilute HF, and Ge slower than Si in H₂O₂.", "In our oxidations by peroxides, ωB97M-V is on average 14 kJ/mol (about 12% of the barrier) above CCSD(T) at 100 highest saddles whose O–O is over 1.7 Å, by up to 49, but on average level with it at 292 shorter ones. So a barrier with a long O–O is probably too high, and its choice between two mechanisms with unlike O–O lengths is unreliable.", "The products' complex is the lowest oxidised form that was found, which may lie further steps beyond the last saddle.", "The etchant's parts start together, and the cost of bringing them together from a dilute bath is left out."], "members": [{"member": "SiH₂–Si on an edge of a ten-atom cage cut from silicon and capped with H, as on a (100) face", "note": "Oxidation in one step. Its zero leaves out the coming together of HF and H₂O₂ from a dilute bath, whose free energy is +10 kJ/mol by ωB97M-V at 1 mol/L, from three waters round each.", "ωB97M-V": 123.5, "PBE0-D3(BJ)": 112.1, "r²SCAN-D4": 82.9, "LC-ωPBE-D3(BJ)": 142.2, "ωB97M-V in C-PCM": 136.9}, {"member": "SiH(OH)–Si on an edge of a ten-atom cage cut from silicon and capped with H, as on a (100) face", "note": "Oxidation in several steps. Its zero leaves out the coming together of HF and H₂O₂ from a dilute bath, whose free energy is +10 kJ/mol by ωB97M-V at 1 mol/L, from three waters round each.", "ωB97M-V": 73.8, "PBE0-D3(BJ)": 67.2, "r²SCAN-D4": 52.6, "LC-ωPBE-D3(BJ)": 92.1, "ωB97M-V in C-PCM": 75.2}, {"member": "SiHF–Si on an edge of a ten-atom cage cut from silicon and capped with H, as on a (100) face", "note": "Oxidation in several steps. Its zero leaves out the coming together of HF and H₂O₂ from a dilute bath, whose free energy is +10 kJ/mol by ωB97M-V at 1 mol/L, from three waters round each.", "ωB97M-V": 69.7, "PBE0-D3(BJ)": 58.1, "r²SCAN-D4": 45.2, "LC-ωPBE-D3(BJ)": 84.1, "ωB97M-V in C-PCM": 82.7}, {"member": "Si(OH)₂–Si on an edge of a ten-atom cage cut from silicon and capped with H, as on a (100) face", "note": "Oxidation in several steps. Its zero leaves out the coming together of HF and H₂O₂ from a dilute bath, whose free energy is +10 kJ/mol by ωB97M-V at 1 mol/L, from three waters round each.", "ωB97M-V": 85.6, "PBE0-D3(BJ)": 71.7, "r²SCAN-D4": 57.7, "LC-ωPBE-D3(BJ)": 102.5, "ωB97M-V in C-PCM": 90.5}, {"member": "Si(OH)F–Si on an edge of a ten-atom cage cut from silicon and capped with H, as on a (100) face", "note": "Oxidation in several steps. Its zero leaves out the coming together of HF and H₂O₂ from a dilute bath, whose free energy is +10 kJ/mol by ωB97M-V at 1 mol/L, from three waters round each.", "ωB97M-V": 63.3, "PBE0-D3(BJ)": 54.7, "r²SCAN-D4": 45.0, "LC-ωPBE-D3(BJ)": 75.4, "ωB97M-V in C-PCM": 72.1}, {"member": "SiF₂–Si on an edge of a ten-atom cage cut from silicon and capped with H, as on a (100) face", "note": "Oxidation in several steps. Its zero leaves out the coming together of HF and H₂O₂ from a dilute bath, whose free energy is +10 kJ/mol by ωB97M-V at 1 mol/L, from three waters round each.", "ωB97M-V": 58.6, "PBE0-D3(BJ)": 48.2, "r²SCAN-D4": 33.5, "LC-ωPBE-D3(BJ)": 72.2, "ωB97M-V in C-PCM": 72.5}], "agreement": {"margin": 4.0, "all methods": {"on_each_member's_sign": {"agree": 6, "disagree": 0}, "on_each_pair's_order": {"agree": 10, "disagree": 1, "too_close_to_tell": 4}}, "PBE0-D3(BJ) against ωB97M-V": {"on_each_member's_sign": {"agree": 6, "disagree": 0}, "on_each_pair's_order": {"agree": 14, "disagree": 0, "too_close_to_tell": 1}, "mean_difference": -10.4, "mean_absolute_difference_as_percent_of_the_mean_size": 13.2, "mean_absolute_difference_in_changes_between_members_as_percent_of_their_mean_size": 11.8}, "r²SCAN-D4 against ωB97M-V": {"on_each_member's_sign": {"agree": 6, "disagree": 0}, "on_each_pair's_order": {"agree": 14, "disagree": 0, "too_close_to_tell": 1}, "mean_difference": -26.3, "mean_absolute_difference_as_percent_of_the_mean_size": 33.2, "mean_absolute_difference_in_changes_between_members_as_percent_of_their_mean_size": 33.4}, "LC-ωPBE-D3(BJ) against ωB97M-V": {"on_each_member's_sign": {"agree": 6, "disagree": 0}, "on_each_pair's_order": {"agree": 14, "disagree": 0, "too_close_to_tell": 1}, "mean_difference": 15.7, "mean_absolute_difference_as_percent_of_the_mean_size": 19.8, "mean_absolute_difference_in_changes_between_members_as_percent_of_their_mean_size": 12.5}, "ωB97M-V in C-PCM against ωB97M-V": {"on_each_member's_sign": {"agree": 6, "disagree": 0}, "on_each_pair's_order": {"agree": 11, "disagree": 1, "too_close_to_tell": 3}, "mean_difference": 9.23, "mean_absolute_difference_as_percent_of_the_mean_size": 11.7, "mean_absolute_difference_in_changes_between_members_as_percent_of_their_mean_size": 23.3}}}, {"quantity": "the path's highest free energy above the separate reactants at 25 °C, in kJ/mol", "methods_and_checks": ["Each cluster is a free molecule, whose name gives the bond that breaks after a dash, or as atoms 1 and 2 of its SMILES, and one step's rate isn't a film's etch rate. The functionals' values are def2-TZVPD single points by PySCF 2.15.1, in SMD water unless another continuum is named, on B3LYP-D4's structures, which a learned potential proposed, and with B3LYP-D4's vibrations. Any CCSD(T) is Psi4 1.11's DLPNO, with MP2's correction to the basis limit and ωB97M-V's solvation. The separate reactants are the cluster alone, and the etchant with its waters, each at 1 mol/L but for water, which is pure. Every method's barrier is along the path whose top is the lowest found by ωB97M-V, though it may start from a minimum beside that path, and every method's highest free energy is on that same path, which needn't be the lowest by the other methods. These calculations missed their check against measurements. ωB97M-V's barriers are 13 kJ/mol (17%) off on average for molecules in water, and order 49 of 53 clearly different pairs rightly, but its differences are about as far off as the measured ones are large. Against films' etch rates it's 27 kJ/mol (30%) off for Si, Ge and their compounds, and 44 (54%) too low for metals' oxides. It orders only 24 of 35 clear pairs of films rightly, and wrongly makes nitride faster than silica in dilute HF, and Ge slower than Si in H₂O₂.", "In our oxidations by peroxides, ωB97M-V is on average 14 kJ/mol (about 12% of the barrier) above CCSD(T) at 100 highest saddles whose O–O is over 1.7 Å, by up to 49, but on average level with it at 292 shorter ones. So a barrier with a long O–O is probably too high, and its choice between two mechanisms with unlike O–O lengths is unreliable.", "The products' complex is the lowest oxidised form that was found, which may lie further steps beyond the last saddle.", "The etchant's parts start together, and the cost of bringing them together from a dilute bath is left out."], "members": [{"member": "SiH₂–Si on an edge of a ten-atom cage cut from silicon and capped with H, as on a (100) face", "ωB97M-V": 123.5, "PBE0-D3(BJ)": 112.1, "r²SCAN-D4": 82.9, "LC-ωPBE-D3(BJ)": 142.2, "ωB97M-V in C-PCM": 136.9}, {"member": "SiH(OH)–Si on an edge of a ten-atom cage cut from silicon and capped with H, as on a (100) face", "ωB97M-V": 73.8, "PBE0-D3(BJ)": 67.2, "r²SCAN-D4": 52.6, "LC-ωPBE-D3(BJ)": 92.1, "ωB97M-V in C-PCM": 75.2}, {"member": "SiHF–Si on an edge of a ten-atom cage cut from silicon and capped with H, as on a (100) face", "ωB97M-V": 69.7, "PBE0-D3(BJ)": 58.1, "r²SCAN-D4": 45.2, "LC-ωPBE-D3(BJ)": 84.1, "ωB97M-V in C-PCM": 82.7}, {"member": "Si(OH)₂–Si on an edge of a ten-atom cage cut from silicon and capped with H, as on a (100) face", "ωB97M-V": 85.6, "PBE0-D3(BJ)": 71.7, "r²SCAN-D4": 57.7, "LC-ωPBE-D3(BJ)": 102.5, "ωB97M-V in C-PCM": 90.5}, {"member": "Si(OH)F–Si on an edge of a ten-atom cage cut from silicon and capped with H, as on a (100) face", "ωB97M-V": 63.3, "PBE0-D3(BJ)": 54.7, "r²SCAN-D4": 45.0, "LC-ωPBE-D3(BJ)": 75.4, "ωB97M-V in C-PCM": 72.1}, {"member": "SiF₂–Si on an edge of a ten-atom cage cut from silicon and capped with H, as on a (100) face", "ωB97M-V": 58.6, "PBE0-D3(BJ)": 48.2, "r²SCAN-D4": 33.5, "LC-ωPBE-D3(BJ)": 72.2, "ωB97M-V in C-PCM": 72.5}], "agreement": {"margin": 4.0, "all methods": {"on_each_member's_sign": {"agree": 6, "disagree": 0}, "on_each_pair's_order": {"agree": 10, "disagree": 1, "too_close_to_tell": 4}}, "PBE0-D3(BJ) against ωB97M-V": {"on_each_member's_sign": {"agree": 6, "disagree": 0}, "on_each_pair's_order": {"agree": 14, "disagree": 0, "too_close_to_tell": 1}, "mean_difference": -10.4, "mean_absolute_difference_as_percent_of_the_mean_size": 13.2, "mean_absolute_difference_in_changes_between_members_as_percent_of_their_mean_size": 11.8}, "r²SCAN-D4 against ωB97M-V": {"on_each_member's_sign": {"agree": 6, "disagree": 0}, "on_each_pair's_order": {"agree": 14, "disagree": 0, "too_close_to_tell": 1}, "mean_difference": -26.3, "mean_absolute_difference_as_percent_of_the_mean_size": 33.2, "mean_absolute_difference_in_changes_between_members_as_percent_of_their_mean_size": 33.4}, "LC-ωPBE-D3(BJ) against ωB97M-V": {"on_each_member's_sign": {"agree": 6, "disagree": 0}, "on_each_pair's_order": {"agree": 14, "disagree": 0, "too_close_to_tell": 1}, "mean_difference": 15.7, "mean_absolute_difference_as_percent_of_the_mean_size": 19.8, "mean_absolute_difference_in_changes_between_members_as_percent_of_their_mean_size": 12.5}, "ωB97M-V in C-PCM against ωB97M-V": {"on_each_member's_sign": {"agree": 6, "disagree": 0}, "on_each_pair's_order": {"agree": 11, "disagree": 1, "too_close_to_tell": 3}, "mean_difference": 9.23, "mean_absolute_difference_as_percent_of_the_mean_size": 11.7, "mean_absolute_difference_in_changes_between_members_as_percent_of_their_mean_size": 23.3}}}]}